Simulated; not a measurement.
{"film": "amorphous InGaZnO₄ (cooled at 3 K/ps)", "defect": "one H in an oxygen vacancy", "series": "Single H atoms in oxygen vacancies in amorphous InGaZnO₄ (cooled at 3 K/ps), from site to site", "method": "Plane-wave PAW DFT in our DFT code, at the one k-point (¼, ¼, ¼) and at the film's own fixed lattice. r²SCAN found the structures, with the middle of a smooth cutoff at 330 eV in the searches and then at 540 eV. HSE06, DD-PBE0 and HISS are single points at those structures, at 510 eV. DD-PBE0 has 1/ε∞ = 0.275 of exact exchange, by the film's calculated ε∞, and HISS is a double range-separated hybrid. An even number of electrons was relaxed without spin, and then tested for a lower magnetic state in r²SCAN, but in the hybrids only at saddles with a narrow gap. \"HSE06, relaxed\" is no single point, but has each structure converged again in HSE06. At each charge DFT relaxed starting structures about the site, and for a full shell that stayed there a learned potential proposed more. The lowest form at the site was taken, which needn't be the lowest in the cell. Where hops were searched, it then settled, step by step, into any lower minimum that it reaches with its electrons kept, either over less than 0.2 eV or, if that minimum is no hop away, by a way no higher than its lowest hop. Values are for the settled form unless they say otherwise. Only forms with the H on metal were searched, and a hydroxyl beside trapped electrons may lie lower. Further electrons count as the defect's if a metal within 4.2 Å of the H has a good share of them, so their trap may be a new bond beside it. Some starts at −1 moved metals or an O by 1 to 3 Å to make room for one, and how fast such a form arises is unknown. The learned potential followed up only the first round of those starts, and only where that gave a new or lower form. A hop moves an O or H by over 1.5 Å to another site, or changes what an H is bonded to. It keeps any trapped electrons at every minimum and saddle on its way, and in r²SCAN has a barrier back of at least 0.15 eV. Its barrier is r²SCAN's highest saddle over the start, with no zero-point energy or correction for images. Where it has several, those within 0.1 eV of that one were tested too, and some lower ones, as where its prefactor is large. Its rate adds the waiting time over any of them that lengthens the wait by a quarter or more in some method. An untested one may still be the slowest. A rate is along that one way, and counts no time in any minimum but the start. A hop's end may fall further. A single hop may be undone, so these aren't the activation energies of diffusion. Climbing-image nudged elastic bands (NEBs) ran towards the likeliest neighbouring minima. A saddle was sought at each hump, and any that converged was relaxed down both sides, until saddles, or NEBs with no hump, joined the two ends, or a few rounds had run. The lowest hops found are given, with each sort of end in turn. Rates are from harmonic transition-state theory with quantum modes and no thermal expansion, times Skodje and Truhlar's tunnelling factor for a parabolic barrier. A prefactor is one saddle's rate divided by exp(−barrier/kT), so it includes the zero-point energy, which the barrier leaves out. Every method's rate has r²SCAN's prefactor, in which any other mode within 15 cm⁻¹ of zero counts as 15. The modes are the whole cell's, at the lower cutoff. Structures and charges are r²SCAN's. In, Ga and Zn count as bonded to O within 2.65, 2.35 and 2.5 Å, and to H within 2.45, 2.2 and 2.25. A bond to O is broken or made if it passes that by 0.15 Å on both sides. Coordinates are in Å from the O, the vacant site, the H or the middle of two H.", "film's_making": "The film is modelled by 8 cubic, periodic and stoichiometric cells of 168 atoms, with no surface and no hydrogen of their own. A learned potential cooled each from a melt, at 3 K/ps from 1,900 to 700 K, at no pressure. r²SCAN relaxed the cells to zero pressure, though a cube keeps a shear stress of about 1 GPa, and aged them: it put a vacancy (neutral, and +2) or a proton at each O, or a hydride beside each metal atom, relaxed, undid that and relaxed again, and kept any form that was over 0.04 eV lower with no O–O or metal–metal bond. A wider search can still find lower ones. A sputtered or ALD film isn't made so, and its structure may differ.", "known_errors": "At 34 sites r²SCAN's search was repeated with twice the effort and another seed. Of their 50 lowest barriers, 37 stayed within 0.05 eV. The rest moved by a median of 24%, and three several-fold, mostly as the defect began in another form. At the full cutoff and with opposite finite differences, 12 hops' r²SCAN prefactors moved by 0.08 of a decade (root mean square; 20%), but the harmonic approximation itself wasn't tested. Converged again in cells eight times as large, in r²SCAN at the lower cutoff, 61 barriers moved by 0.10 eV (root mean square; 12% of their mean), and most where the defect rearranges the film widely. Nine more had saddles whose filled level lay over r²SCAN's conduction edge or within 0.3 eV of it, and at least four of those ionised. Even with their electrons kept at the defect, the nine fell by 25% on average (17% in HSE06 at those structures), and two by over 75%. At the same structures, 31 r²SCAN barriers differed in VASP by 0.05 eV (root mean square; 6%). Against the RPA at the same structures, 36 barriers of defects with H were on average 12% lower in r²SCAN, and 7 to 8% in HSE06 and DD-PBE0, while HISS's scattered by 12%. For 24 of bare vacancies, the root mean square difference was 5% in HSE06 and DD-PBE0, 10% in r²SCAN and 14% in HISS.", "lab_check": "We found no measured barrier or rate that is known to be this defect's, so these values are unchecked. Models of films' anneals and transistors' drift that were built on like calculations have missed their tests against measurements.", "cell": {"atoms": "In24 Ga24 Zn24 O96", "side_Å": 12.95, "film's_density_g/cm³": 5.88}, "site": "cell 2, site 154 (InGa2), an O that was chosen at random, apart from its cell's others", "charges": [{"charge": "+1", "start": {"vacant_O_site_in_the_perfect_film": {"its_metals_(and_how_many_O_each_has)": "Ga at 1.84 Å (4 O), Ga at 1.86 Å (4 O), In at 2.20 Å (6 O)", "Bader_charge_e": -1.32, "electron's_potential_energy_over_the_mean_at_O_eV": -0.48}, "hydrogen_is": "H on metal", "hydrogen": [{"nearest_O_Å": 2.481, "its_metals": "Ga at 1.61 Å (4 O), In at 2.03 Å (5 O)", "Bader_charge_e": -0.46}]}, "search": "83 relaxations at neighbouring places, 33 NEBs and 36 saddles", "hops": [{"hop": "from H on metal to a hydroxyl", "saddles_on_the_way": 1, "H_moves_Å": [2.54], "film's_change": {"furthest_move": "O by 0.58 Å", "move_over_0.5_Å": "2 O and 1 Zn", "bonds_broken": "1 Ga–O and 1 Zn–O", "bonds_made": "1 In–O, 1 Ga–O and 1 Zn–O"}, "saddle": {"its_unstable_mode_moves_most": "H", "hydrogen": [{"nearest_O_Å": 1.448, "next_O_Å": 2.48, "between_those_O_Å": 2.93, "nearest_O's_metals": "Ga at 1.87 Å (4 O), Zn at 1.98 Å (4 O), Zn at 2.06 Å (4 O)", "its_metals": "Ga at 1.84 Å (3 O), In at 2.40 Å (5 O)", "Bader_charge_e": 0.04}], "atoms_within_3.5_Å_of_the_moving_H_xyz": "H 0.00 0.00 0.00; O 0.79 0.72 -0.98; Ga -1.68 -0.74 -0.10; Ga 0.52 -0.68 -2.19; In 0.48 -0.38 2.32; O 0.50 1.64 1.79; O -1.35 -0.78 -1.97; O -1.87 1.73 -0.12; O 2.15 -1.02 1.24; Zn -0.57 2.17 -1.51; Ga -0.87 2.69 1.10; O 1.52 -2.12 -1.79; Zn 2.63 1.44 -1.05; O -1.94 -2.70 0.15", "imaginary_wavenumber_cm⁻¹": 1321}, "end": {"hydrogen_is": "a hydroxyl", "hydrogen": [{"nearest_O_Å": 0.986, "next_O_Å": 1.89, "between_those_O_Å": 2.78, "nearest_O's_metals": "Ga at 1.93 Å (4 O), Zn at 2.00 Å (4 O), Zn at 2.17 Å (4 O)", "Bader_charge_e": 0.63}], "trapped_electrons": {"of_the_highest_filled_level": "Ga with 3 O has 26% (and gains 0.80 e), In with 5 O has 12% (and gains 0.38 e)", "closest_of_those_metals": "Ga–In at 2.88 Å, against 3.63 in the perfect film"}}, "end_over_the_start_eV": {"r²SCAN": -0.16, "HSE06": -0.22, "DD-PBE0": -0.19, "HISS": -0.01, "HSE06, relaxed": -0.22}, "barrier_eV": {"r²SCAN": 1.27, "HSE06": 1.35, "DD-PBE0": 1.4, "HISS": 1.65, "HSE06, relaxed": 1.35}, "barrier's_range_across_methods": {"eV": 0.38, "percent_of_their_mean": 27}, "zero-point_change_eV": -0.09, "rates": {"100 °C": {"prefactor_THz": 990.0, "log10_of_the_rate_per_second": {"r²SCAN": -2.2, "HSE06": -3.3, "DD-PBE0": -3.9, "HISS": -7.3, "HSE06, relaxed": -3.3}, "range_in_decades": 5.1, "H's_rate_over_D's": 4.4}, "250 °C": {"prefactor_THz": 260.0, "log10_of_the_rate_per_second": {"r²SCAN": 2.2, "HSE06": 1.4, "DD-PBE0": 0.9, "HISS": -1.5, "HSE06, relaxed": 1.4}, "range_in_decades": 3.7, "H's_rate_over_D's": 2.3}, "400 °C": {"prefactor_THz": 160.0, "log10_of_the_rate_per_second": {"r²SCAN": 4.7, "HSE06": 4.1, "DD-PBE0": 3.7, "HISS": 1.9, "HSE06, relaxed": 4.1}, "range_in_decades": 2.8, "H's_rate_over_D's": 1.9}}}, {"hop": "from H on metal to a hydroxyl", "saddles_on_the_way": 1, "H_moves_Å": [2.59], "film's_change": {"furthest_move": "O by 0.55 Å", "move_over_0.5_Å": "1 O and 1 Ga", "bonds_broken": "1 Ga–O", "bonds_made": "1 In–O and 1 Ga–O"}, "saddle": {"its_unstable_mode_moves_most": "H", "hydrogen": [{"nearest_O_Å": 1.389, "next_O_Å": 2.64, "between_those_O_Å": 3.17, "nearest_O's_metals": "Ga at 1.84 Å (4 O), In at 2.14 Å (5 O)", "its_metals": "Ga at 1.67 Å (3 O), Ga at 2.17 Å (4 O)", "Bader_charge_e": -0.02}], "atoms_within_3.5_Å_of_the_moving_H_xyz": "H 0.00 0.00 0.00; O -0.51 -1.28 -0.19; Ga -0.28 1.51 -0.66; Ga 0.88 -1.76 0.91; O -2.19 1.40 -0.44; O 0.16 1.00 -2.44; O 1.58 -0.79 2.36; In 1.97 1.19 1.85; In -2.44 0.75 1.57; O 2.12 -2.41 -0.28; O -1.41 -0.29 2.98; In -1.35 -2.80 -1.43; O -0.32 3.39 -0.67; Ga 2.05 1.03 -2.63", "imaginary_wavenumber_cm⁻¹": 1214}, "end": {"hydrogen_is": "a hydroxyl", "hydrogen": [{"nearest_O_Å": 0.981, "next_O_Å": 1.85, "between_those_O_Å": 2.77, "nearest_O's_metals": "Ga at 1.92 Å (4 O), In at 2.16 Å (5 O)", "Bader_charge_e": 0.61}], "trapped_electrons": {"of_the_highest_filled_level": "Ga with 3 O has 27% (and gains 0.82 e), In with 5 O has 12% (and gains 0.37 e)", "closest_of_those_metals": "Ga–In at 2.81 Å, against 3.63 in the perfect film"}}, "end_over_the_start_eV": {"r²SCAN": -0.08, "HSE06": -0.15, "DD-PBE0": -0.13, "HISS": 0.04, "HSE06, relaxed": -0.15}, "barrier_eV": {"r²SCAN": 1.29, "HSE06": 1.37, "DD-PBE0": 1.41, "HISS": 1.62, "HSE06, relaxed": 1.37}, "barrier's_range_across_methods": {"eV": 0.33, "percent_of_their_mean": 23}, "zero-point_change_eV": -0.08, "rates": {"100 °C": {"prefactor_THz": 310.0, "log10_of_the_rate_per_second": {"r²SCAN": -2.9, "HSE06": -4.0, "DD-PBE0": -4.6, "HISS": -7.4, "HSE06, relaxed": -4.0}, "range_in_decades": 4.4, "H's_rate_over_D's": 3.4}, "250 °C": {"prefactor_THz": 110.0, "log10_of_the_rate_per_second": {"r²SCAN": 1.6, "HSE06": 0.8, "DD-PBE0": 0.4, "HISS": -1.5, "HSE06, relaxed": 0.8}, "range_in_decades": 3.2, "H's_rate_over_D's": 2.1}, "400 °C": {"prefactor_THz": 75.0, "log10_of_the_rate_per_second": {"r²SCAN": 4.2, "HSE06": 3.6, "DD-PBE0": 3.3, "HISS": 1.8, "HSE06, relaxed": 3.6}, "range_in_decades": 2.5, "H's_rate_over_D's": 1.8}}}, {"hop": "H moves among the metals", "saddles_on_the_way": 1, "H_moves_Å": [2.49], "film's_change": {"furthest_move": "O by 2.00 Å", "move_over_0.5_Å": "5 O, 2 Zn, 1 Ga and 1 In", "bonds_broken": "3 In–O, 1 Ga–O and 2 Zn–O", "bonds_made": "2 In–O, 1 Ga–O and 2 Zn–O"}, "saddle": {"its_unstable_mode_moves_most": "O", "hydrogen": [{"nearest_O_Å": 2.433, "its_metals": "In at 1.86 Å (5 O), Ga at 2.16 Å (4 O)", "Bader_charge_e": -0.44}], "moving_O's_metals": "Ga at 1.79 Å (4 O), Ga at 1.84 Å (4 O), In at 2.64 Å (5 O)", "atoms_within_3.5_Å_of_the_moving_O_xyz": "O 0.00 0.00 0.00; Ga 0.97 -1.29 0.78; Ga -0.36 1.61 -0.82; H -0.67 1.95 1.29; In -2.14 0.81 1.32; O 0.30 1.17 -2.54; O -2.23 1.63 -0.75; O -0.14 -2.57 1.50; O 1.71 -0.62 2.37; O 2.13 -2.13 -0.38; In 2.15 1.37 1.96; O -1.55 -0.05 3.10; O -2.02 -0.91 -2.70", "imaginary_wavenumber_cm⁻¹": 147}, "end": {"hydrogen_is": "H on metal", "hydrogen": [{"nearest_O_Å": 2.452, "its_metals": "In at 1.80 Å (4 O)", "Bader_charge_e": -0.41}]}, "end_over_the_start_eV": {"r²SCAN": 1.05, "HSE06": 1.04, "DD-PBE0": 1.05, "HISS": 1.11, "HSE06, relaxed": 1.05}, "barrier_eV": {"r²SCAN": 1.67, "HSE06": 1.7, "DD-PBE0": 1.72, "HISS": 1.82, "HSE06, relaxed": 1.7}, "barrier's_range_across_methods": {"eV": 0.15, "percent_of_their_mean": 8}, "zero-point_change_eV": -0.06, "rates": {"100 °C": {"prefactor_THz": 150.0, "log10_of_the_rate_per_second": {"r²SCAN": -8.4, "HSE06": -8.8, "DD-PBE0": -9.0, "HISS": -10.4, "HSE06, relaxed": -8.8}, "range_in_decades": 2.0, "H's_rate_over_D's": 1.3}, "250 °C": {"prefactor_THz": 110.0, "log10_of_the_rate_per_second": {"r²SCAN": -2.1, "HSE06": -2.3, "DD-PBE0": -2.5, "HISS": -3.5, "HSE06, relaxed": -2.4}, "range_in_decades": 1.4, "H's_rate_over_D's": 1.2}, "400 °C": {"prefactor_THz": 97.0, "log10_of_the_rate_per_second": {"r²SCAN": 1.5, "HSE06": 1.3, "DD-PBE0": 1.1, "HISS": 0.4, "HSE06, relaxed": 1.2}, "range_in_decades": 1.1, "H's_rate_over_D's": 1.1}}}]}], "note_on_the_runs": "A run of rough relaxations has up to four, with the time of all and the steps of the longest.", "run_times": ["rough r²SCAN relaxations of a search, in our DFT code, 31 runs (168 atoms): 251 to 625 s each on 8 vCPUs (AMD EPYC, Intel Xeon).", "rough r²SCAN bands, with their saddles and descents, in our DFT code, 33 runs (168 atoms): 110 to 2,077 s each on 8 vCPUs (AMD EPYC).", "r²SCAN saddle search and single point, in our DFT code, 3 runs (168 atoms): 344 to 361 s each on 8 vCPUs (AMD EPYC).", "single points in HSE06, DD-PBE0, HISS, with the search for lower states, in our DFT code, 6 runs (168 atoms): 40 to 71 s each on one H200.", "HSE06 saddle search and single point, in our DFT code, 3 runs (168 atoms): 24 to 41 s each on one H200.", "r²SCAN relaxation and single point, in our DFT code, 3 runs (168 atoms): 222 to 276 s each on 8 vCPUs (AMD EPYC).", "HSE06 relaxation and single point, in our DFT code, 3 runs (168 atoms): 21 to 32 s each on one H200.", "the whole cell's rough r²SCAN force constants, by finite differences, in our DFT code, 4 runs (168 atoms): 166 to 184 s each on one H200."]}